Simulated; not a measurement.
{"subject": "Diffusion of Ru along the Σ5 (210)[001] symmetric tilt boundary of Ir (fcc)", "series": ["Solutes and the host's own atoms diffusing along the Σ5 (210)[001] symmetric tilt boundary of Ir (fcc), in which the moving element changes", "Diffusion of Ru along grain boundaries of Ir (fcc), in which the boundary changes", "Diffusion of Ru along the Σ5 (210)[001] symmetric tilt boundary of metals, in which the host changes"], "method": "Plane-wave PAW r²SCAN, at a cutoff of 570 eV, with no spin–orbit coupling, zero-point energy, tunnelling or entropy. The periodic cell has 150 sites and one defect, 8.6 Å from its images. Its size is fixed, as are the atoms at its second boundary, 13.3 Å away. The perfect crystal's cell has 108 sites, and meshes that are about as dense. A learned potential proposed the defect's forms and the hops between them, some of several atoms at once, within about 4.5 Å of the boundary. An optimiser of ours then relaxed on r²SCAN's forces the forms that might be lowest, and the forms and saddles of the lowest routes, aiming at 0.03 eV/Å, on 5 k-points and with a Gaussian smearing of 0.25 eV. Those runs had no spin. It passed by those of the host's hops that the potential, corrected by the case's DFT results, put about 0.3 eV or more under their route's top. Hops in which atoms pass from site to site in a ring round the cell were left out. Each relaxed hop was traced from end to end, in steps that move no atom by more than about 1 Å, so a short one may have no points but its ends and its top. No frequencies were calculated. Each energy is a single point on 25 k-points, with a search for lower electronic states, extrapolated from a smearing of 0.15 eV. There the program solves a few k-points and interpolates to the rest, and the search's trials take a coarser mesh. The other methods are such single points on r²SCAN's deciding structures, on 25 k-points, scaled to their own volume of Ir: PBEsol (360 eV, lengths × 0.9959) and RPBE (360 eV, lengths × 1.011). Lengths, charges and moments are r²SCAN's. A route is a chain of hops that carries Ru on without end, at least partly along the named direction, and its migration barrier is its highest point over that defect's lowest form. A guest and its vacancy or extra atom travel together, within about half the cell's width, so routes on which they part are left out. Each activation energy counts from the lowest state in its own cell, so where the boundary binds the mover it can have a higher one than the crystal and still carry more. An activation energy adds the cost of forming that defect from the lowest state of Ru in the same cell, with the host's atoms taken from or given to the perfect crystal.", "known_errors": "In random cases without a gap, a second search, twice as hard and on another potential, changed the easiest direction's value by 0.03 eV on average (2% of the mean value), and by over 0.1 eV in 4 of 32, and the other direction's by 0.02 eV on average (1% of the mean value), and by over 0.1 eV in 3 of 32. In tests, mostly of metals' grain boundaries, a new search in a cell of about twice the area changed the easiest direction's value by 0.15 eV on average (8% of the mean value), and by over 0.1 eV in 7 of 12, and the other direction's by 0.13 eV on average (6% of the mean value), and by over 0.1 eV in 3 of 11. One ordered boundary or interface at 0 K isn't a real one, which is more disordered and has many routes.", "lab_check": "This sort missed its lab check, of activation energies in metals. Differences between guests in one metal were off by 0.41 eV, or 148% of their measured size. Differences between metals' self-diffusion were off by 0.50 eV, or 54% of their measured size. Most guests' measurements are of the triple product, which includes segregation, and were compared with the route's top over the guest in the perfect crystal. The median of three of our higher-energy boundaries stood for a polycrystal. Each was taken in its easiest direction, though a real polycrystal needs the harder ones too.", "clean_boundary": {"method": "r²SCAN", "crystal": "fcc", "sigma": 5, "disorientation_deg": 36.87, "energy_J_m2": 1.634, "excess_volume_A": 0.4, "work_of_separation_J_m2": 5.07, "roomiest_hole_radius_A": 2.25, "roomiest_hole_radius_in_the_bulk_A": 1.92, "repeat_in_coincidence_cells": 1, "found_by": "A search of 5,099 trials on interatomic potentials, ranked by the learned PET-MAD, varied the grains' slide, the boundary's number of atoms and its repeat, at the crystal's composition. r²SCAN relaxed the lowest candidates, and this is the lowest of those that ended soundly, or the simplest that ties with it."}, "doubts": ["Some of these results are doubtful; see the notes after them."], "in_the_perfect_crystal": [{"defect": "Ru on a site", "searched": {"PET-MAD": {"starts": 5, "forms": 1}, "r²SCAN": {"forms": 1}}, "forms": [{"form": "A", "Ru": {"neighbours_A": {"Ir": [2.71, 2.71, 2.71, 2.71, 2.71, 2.71, 2.71, 2.71, 2.71, 2.71, 2.71, 2.71]}, "next_atom_beyond_those_A": 3.84, "Voronoi_volume_A3": 14.0, "from_the_nearest_Ir_site_A": 0.0, "Bader_charge_e": 0.38}, "over_the_lowest_form_eV": {"r²SCAN": 0.0}}], "lowest_form_over_the_lowest_state_of_Ru_here_eV": {"r²SCAN": 0.0, "PBEsol": 0.0, "RPBE": 0.0}}, {"defect": "Ru in place of Ir, with one Ir vacancy", "searched": {"PET-MAD": {"starts": 20, "forms": 5, "paths": 9}, "r²SCAN": {"forms": 5, "paths": 2}}, "forms": [{"form": "A", "Ru": {"neighbours_A": {"Ir": [2.7, 2.7, 2.7, 2.7, 2.71, 2.71, 2.72, 2.72, 2.72, 2.72, 2.73, 2.73]}, "next_atom_beyond_those_A": 3.83, "Voronoi_volume_A3": 14.1, "from_the_nearest_Ir_site_A": 0.02, "Bader_charge_e": 0.4}, "emptiest_Ir_site_before_it_was_emptied": {"neighbours_A": {"Ir": [2.72, 2.72, 2.72, 2.72, 2.72, 2.72, 2.72, 2.72, 2.72, 2.72, 2.72, 2.72]}, "next_atom_beyond_those_A": 3.84, "Voronoi_volume_A3": 14.2}, "nearest_atom_to_that_site_now_A": 2.68, "Ru_to_that_A": 5.42, "over_the_lowest_form_eV": {"r²SCAN": 0.0}}, {"form": "B", "Ru": {"neighbours_A": {"Ir": [2.71, 2.71, 2.71, 2.71, 2.71, 2.71, 2.71, 2.71, 2.71, 2.71, 2.73, 2.73]}, "next_atom_beyond_those_A": 3.84, "Voronoi_volume_A3": 14.1, "from_the_nearest_Ir_site_A": 0.0, "Bader_charge_e": 0.38}, "emptiest_Ir_site_before_it_was_emptied": {"neighbours_A": {"Ir": [2.72, 2.72, 2.72, 2.72, 2.72, 2.72, 2.72, 2.72, 2.72, 2.72, 2.72, 2.72]}, "next_atom_beyond_those_A": 3.84, "Voronoi_volume_A3": 14.2}, "nearest_atom_to_that_site_now_A": 2.68, "Ru_to_that_A": 6.08, "over_the_lowest_form_eV": {"r²SCAN": 0.03}}, {"form": "C", "Ru": {"neighbours_A": {"Ir": [2.67, 2.68, 2.68, 2.68, 2.69, 2.69, 2.7, 2.72, 2.72, 2.72, 2.72]}, "next_atom_beyond_those_A": 3.8, "Voronoi_volume_A3": 14.9, "from_the_nearest_Ir_site_A": 0.02, "Bader_charge_e": 0.39}, "emptiest_Ir_site_before_it_was_emptied": {"neighbours_A": {"Ir": [2.72, 2.72, 2.72, 2.72, 2.72, 2.72, 2.72, 2.72, 2.72, 2.72, 2.72, 2.72]}, "next_atom_beyond_those_A": 3.84, "Voronoi_volume_A3": 14.2}, "nearest_atom_to_that_site_now_A": 2.67, "Ru_to_that_A": 2.7, "over_the_lowest_form_eV": {"r²SCAN": 0.14}}], "lowest_form_over_the_lowest_state_of_Ru_here_eV": {"r²SCAN": 1.66, "PBEsol": 1.9, "RPBE": 1.57}, "main_hops": [{"hop": 1, "between_forms": ["C", "C"], "atoms_that_move_A": [["Ru", 2.68]], "Ru_at_the_top": {"neighbours_A": {"Ir": [2.47, 2.47, 2.47, 2.47, 2.92, 2.92, 2.93, 2.93]}, "next_atom_beyond_those_A": 3.58, "Voronoi_volume_A3": 17.6, "Bader_charge_e": 0.53, "moment_muB": 1.6}, "top_over_its_two_ends_eV": {"r²SCAN": [2.61, 2.61]}, "top_over_the_lowest_form_eV": {"r²SCAN": 2.76}}], "lowest_route_in_any_direction": {"hops_in_a_repeat": 4, "repeat_A": 2.72, "highest_hop": 1, "migration_barrier_eV": {"r²SCAN": 2.76, "PBEsol": 3.0, "RPBE": 2.68}}}, {"defect": "Ru as an interstitial, or on a site beside an interstitial Ir atom", "not_calculated": "The learned potential put this defect's forms, and any routes that it found, over 1 eV above another's."}], "at_the_boundary": [{"defect": "Ru on a site", "searched": {"PET-MAD": {"starts": 26, "forms": 10}, "r²SCAN": {"forms": 8}}, "forms": [{"form": "A", "Ru": {"height_A": 4.45, "neighbours_A": {"Ir": [2.68, 2.68, 2.69, 2.69, 2.69, 2.71, 2.71, 2.72, 2.72, 2.73, 2.75, 2.75]}, "next_atom_beyond_those_A": 3.68, "Voronoi_volume_A3": 14.1, "from_the_nearest_Ir_site_A": 0.0, "Bader_charge_e": 0.39}, "over_the_lowest_form_eV": {"r²SCAN": 0.0}}, {"form": "B", "Ru": {"height_A": 2.74, "neighbours_A": {"Ir": [2.6, 2.6, 2.7, 2.71, 2.71, 2.72, 2.72, 2.72, 2.72, 2.73, 2.73, 2.89]}, "next_atom_beyond_those_A": 3.81, "Voronoi_volume_A3": 14.1, "from_the_nearest_Ir_site_A": 0.01, "Bader_charge_e": 0.39}, "over_the_lowest_form_eV": {"r²SCAN": 0.01}}, {"form": "C", "Ru": {"height_A": 3.64, "neighbours_A": {"Ir": [2.63, 2.68, 2.68, 2.69, 2.69, 2.7, 2.7, 2.71, 2.73, 2.73, 2.76, 2.76]}, "next_atom_beyond_those_A": 3.79, "Voronoi_volume_A3": 14.0, "from_the_nearest_Ir_site_A": 0.0, "Bader_charge_e": 0.37}, "over_the_lowest_form_eV": {"r²SCAN": 0.04}}], "lowest_form_over_the_lowest_state_of_Ru_here_eV": {"r²SCAN": 0.0, "PBEsol": 0.0, "RPBE": 0.0}}, {"defect": "Ru in place of Ir, with one Ir vacancy", "searched": {"PET-MAD": {"starts": 224, "forms": 224, "paths": 512}, "r²SCAN": {"forms": 44, "paths": 13, "further_tops_looked_at": 11}}, "forms": [{"form": "A", "Ru": {"height_A": 4.45, "neighbours_A": {"Ir": [2.67, 2.68, 2.69, 2.69, 2.71, 2.71, 2.72, 2.72, 2.72, 2.73, 2.74, 2.75]}, "next_atom_beyond_those_A": 3.68, "Voronoi_volume_A3": 14.1, "from_the_nearest_Ir_site_A": 0.01, "Bader_charge_e": 0.38}, "emptiest_Ir_site_before_it_was_emptied": {"height_A": 3.64, "neighbours_A": {"Ir": [2.64, 2.69, 2.69, 2.7, 2.7, 2.71, 2.72, 2.72, 2.74, 2.74, 2.77, 2.77]}, "next_atom_beyond_those_A": 3.79, "Voronoi_volume_A3": 14.2}, "nearest_atom_to_that_site_now_A": 2.49, "Ru_to_that_A": 4.7, "over_the_lowest_form_eV": {"r²SCAN": 0.0}}, {"form": "B", "Ru": {"height_A": 2.8, "neighbours_A": {"Ir": [2.59, 2.59, 2.7, 2.7, 2.71, 2.72, 2.72, 2.73, 2.73, 2.74, 2.76, 2.89]}, "next_atom_beyond_those_A": 3.79, "Voronoi_volume_A3": 14.1, "from_the_nearest_Ir_site_A": 0.01, "Bader_charge_e": 0.38}, "emptiest_Ir_site_before_it_was_emptied": {"height_A": 3.71, "neighbours_A": {"Ir": [2.64, 2.69, 2.69, 2.7, 2.7, 2.71, 2.72, 2.72, 2.74, 2.74, 2.77, 2.77]}, "next_atom_beyond_those_A": 3.79, "Voronoi_volume_A3": 14.2}, "nearest_atom_to_that_site_now_A": 2.49, "Ru_to_that_A": 4.71, "over_the_lowest_form_eV": {"r²SCAN": 0.02}}, {"form": "C", "Ru": {"height_A": 3.71, "neighbours_A": {"Ir": [2.61, 2.67, 2.68, 2.69, 2.69, 2.69, 2.71, 2.73, 2.74, 2.74, 2.75, 2.76]}, "next_atom_beyond_those_A": 3.79, "Voronoi_volume_A3": 14.0, "from_the_nearest_Ir_site_A": 0.02, "Bader_charge_e": 0.36}, "emptiest_Ir_site_before_it_was_emptied": {"height_A": 3.71, "neighbours_A": {"Ir": [2.64, 2.69, 2.69, 2.7, 2.7, 2.71, 2.72, 2.72, 2.74, 2.74, 2.77, 2.77]}, "next_atom_beyond_those_A": 3.79, "Voronoi_volume_A3": 14.2}, "nearest_atom_to_that_site_now_A": 2.49, "Ru_to_that_A": 4.7, "over_the_lowest_form_eV": {"r²SCAN": 0.05}}, {"form": "D", "Ru": {"height_A": 1.17, "neighbours_A": {"Ir": [2.37, 2.55, 2.59, 2.59, 2.6, 2.66, 2.71, 2.83, 2.85, 2.87]}, "next_atom_beyond_those_A": 3.65, "Voronoi_volume_A3": 14.5, "from_the_nearest_Ir_site_A": 0.03, "Bader_charge_e": 0.36}, "emptiest_Ir_site_before_it_was_emptied": {"height_A": 1.17, "neighbours_A": {"Ir": [2.41, 2.62, 2.62, 2.62, 2.64, 2.69, 2.69, 2.83, 2.85, 2.85]}, "next_atom_beyond_those_A": 3.68, "Voronoi_volume_A3": 14.9}, "nearest_atom_to_that_site_now_A": 2.21, "Ru_to_that_A": 3.82, "over_the_lowest_form_eV": {"r²SCAN": 0.11}}, {"form": "E", "Ru": {"height_A": 1.85, "neighbours_A": {"Ir": [2.62, 2.66, 2.68, 2.69, 2.69, 2.71, 2.71, 2.73, 2.8, 2.81]}, "next_atom_beyond_those_A": 3.66, "Voronoi_volume_A3": 16.4, "from_the_nearest_Ir_site_A": 0.03, "Bader_charge_e": 0.39}, "emptiest_Ir_site_before_it_was_emptied": {"height_A": 1.17, "neighbours_A": {"Ir": [2.41, 2.62, 2.62, 2.62, 2.64, 2.69, 2.69, 2.83, 2.85, 2.85]}, "next_atom_beyond_those_A": 3.68, "Voronoi_volume_A3": 14.9}, "nearest_atom_to_that_site_now_A": 2.2, "Ru_to_that_A": 2.71, "over_the_lowest_form_eV": {"r²SCAN": 0.19}}, {"form": "F", "Ru": {"height_A": 1.86, "neighbours_A": {"Ir": [2.65, 2.65, 2.66, 2.69, 2.7, 2.7, 2.73, 2.73, 2.82, 2.82]}, "next_atom_beyond_those_A": 3.68, "Voronoi_volume_A3": 16.2, "from_the_nearest_Ir_site_A": 0.02, "Bader_charge_e": 0.38}, "emptiest_Ir_site_before_it_was_emptied": {"height_A": 1.17, "neighbours_A": {"Ir": [2.41, 2.62, 2.62, 2.62, 2.64, 2.69, 2.69, 2.83, 2.85, 2.85]}, "next_atom_beyond_those_A": 3.68, "Voronoi_volume_A3": 14.9}, "nearest_atom_to_that_site_now_A": 2.2, "Ru_to_that_A": 2.64, "over_the_lowest_form_eV": {"r²SCAN": 0.23}}, {"form": "G", "Ru": {"height_A": 1.2, "neighbours_A": {"Ir": [2.37, 2.56, 2.56, 2.57, 2.59, 2.66, 2.78, 2.81, 2.99]}, "next_atom_beyond_those_A": 3.63, "Voronoi_volume_A3": 16.4, "from_the_nearest_Ir_site_A": 0.08, "Bader_charge_e": 0.37}, "emptiest_Ir_site_before_it_was_emptied": {"height_A": 1.84, "neighbours_A": {"Ir": [2.62, 2.69, 2.69, 2.74, 2.74, 2.74, 2.75, 2.77, 2.77, 2.8, 2.8]}, "next_atom_beyond_those_A": 3.74, "Voronoi_volume_A3": 15.5}, "nearest_atom_to_that_site_now_A": 2.48, "Ru_to_that_A": 2.75, "over_the_lowest_form_eV": {"r²SCAN": 0.58}}, {"form": "H", "Ru": {"height_A": 1.2, "neighbours_A": {"Ir": [2.39, 2.51, 2.51, 2.6, 2.75, 2.75, 2.78, 2.78, 2.91]}, "next_atom_beyond_those_A": 3.6, "Voronoi_volume_A3": 16.1, "from_the_nearest_Ir_site_A": 0.12, "Bader_charge_e": 0.38, "moment_muB": 0.42}, "emptiest_Ir_site_before_it_was_emptied": {"height_A": 1.84, "neighbours_A": {"Ir": [2.62, 2.69, 2.69, 2.74, 2.74, 2.74, 2.75, 2.77, 2.77, 2.8, 2.8]}, "next_atom_beyond_those_A": 3.74, "Voronoi_volume_A3": 15.5}, "nearest_atom_to_that_site_now_A": 2.5, "Ru_to_that_A": 2.5, "over_the_lowest_form_eV": {"r²SCAN": 0.68}}, {"form": "I", "Ru": {"height_A": 1.17, "neighbours_A": {"Ir": [2.38, 2.58, 2.58, 2.59, 2.61, 2.66, 2.69, 2.69, 2.84, 2.87]}, "next_atom_beyond_those_A": 3.69, "Voronoi_volume_A3": 14.3, "from_the_nearest_Ir_site_A": 0.02, "Bader_charge_e": 0.35}, "emptiest_Ir_site_before_it_was_emptied": {"height_A": 1.17, "neighbours_A": {"Ir": [2.41, 2.62, 2.62, 2.62, 2.64, 2.69, 2.69, 2.83, 2.85, 2.85]}, "next_atom_beyond_those_A": 3.68, "Voronoi_volume_A3": 14.9}, "nearest_atom_to_that_site_now_A": 1.92, "Ru_to_that_A": 4.69, "host_atoms_well_off_their_sites": 1, "over_the_lowest_form_eV": {"r²SCAN": 0.87}}], "lowest_form_over_the_lowest_state_of_Ru_here_eV": {"r²SCAN": 1.36, "PBEsol": 1.62, "RPBE": 1.31}, "main_hops": [{"hop": 1, "between_forms": ["one that isn't listed", "one that isn't listed"], "atoms_that_move_A": [["Ir", 1.95]], "Ir_at_the_top": {"height_A": 1.12, "neighbours_A": {"Ru": [2.42], "Ir": [2.56, 2.58, 2.62, 2.82, 2.89]}, "next_atom_beyond_those_A": 3.17, "Voronoi_volume_A3": 18.6, "Bader_charge_e": -0.01}, "top_over_the_lowest_form_eV": {"r²SCAN": 1.42}}, {"hop": 2, "between_forms": ["one that isn't listed", "one that isn't listed"], "atoms_that_move_A": [["Ir", 1.99]], "Ir_at_the_top": {"height_A": 1.16, "neighbours_A": {"Ir": [2.45, 2.54, 2.59, 2.6, 2.83, 2.88]}, "next_atom_beyond_those_A": 3.18, "Voronoi_volume_A3": 18.7, "Bader_charge_e": 0.04}, "top_over_the_lowest_form_eV": {"r²SCAN": 1.42}}, {"hop": 3, "between_forms": ["E", "G"], "atoms_that_move_A": [["Ru", 2.78]], "Ru_at_the_top": {"height_A": 1.11, "neighbours_A": {"Ir": [2.42, 2.54, 2.58, 2.58, 2.82, 2.87]}, "next_atom_beyond_those_A": 3.18, "Voronoi_volume_A3": 18.5, "Bader_charge_e": 0.46, "moment_muB": 1.39}, "top_over_its_two_ends_eV": {"r²SCAN": [1.24, 0.86]}, "top_over_the_lowest_form_eV": {"r²SCAN": 1.44}}, {"hop": 4, "between_forms": ["one that isn't listed", "one that isn't listed"], "atoms_that_move_A": [["Ir", 2.0]], "Ir_at_the_top": {"height_A": 1.16, "neighbours_A": {"Ir": [2.45, 2.55, 2.58, 2.6, 2.79, 2.89]}, "next_atom_beyond_those_A": 3.17, "Voronoi_volume_A3": 18.7, "Bader_charge_e": 0.03}, "top_over_the_lowest_form_eV": {"r²SCAN": 1.44}}, {"hop": 5, "between_forms": ["F", "H"], "atoms_that_move_A": [["Ru", 2.51]], "Ru_at_the_top": {"height_A": 0.92, "neighbours_A": {"Ir": [2.45, 2.45, 2.49, 2.57, 2.57, 2.88]}, "next_atom_beyond_those_A": 3.48, "Voronoi_volume_A3": 18.2, "Bader_charge_e": 0.43, "moment_muB": 1.21}, "top_over_its_two_ends_eV": {"r²SCAN": [1.58, 1.14]}, "top_over_the_lowest_form_eV": {"r²SCAN": 1.81}}, {"hop": 6, "between_forms": ["one that isn't listed", "one that isn't listed"], "atoms_that_move_A": [["Ir", 2.23], ["Ir", 1.95]], "Ir_at_the_top": {"height_A": 1.4, "neighbours_A": {"Ir": [2.46, 2.51, 2.54, 2.59, 2.62, 2.72]}, "next_atom_beyond_those_A": 3.02, "Voronoi_volume_A3": 16.9, "Bader_charge_e": 0.02}, "top_over_the_lowest_form_eV": {"r²SCAN": 1.84}}, {"hop": 7, "between_forms": ["I", "D"], "atoms_that_move_A": [["Ir", 2.24], ["Ir", 1.93]], "Ir_at_the_top": {"height_A": 1.37, "neighbours_A": {"Ir": [2.47, 2.5, 2.53, 2.59, 2.62, 2.74, 2.98]}, "next_atom_beyond_those_A": 3.2, "Voronoi_volume_A3": 16.8, "Bader_charge_e": 0.02}, "top_over_its_two_ends_eV": {"r²SCAN": [1.03, 1.78]}, "top_over_the_lowest_form_eV": {"r²SCAN": 1.89}}], "lowest_route_along_[001]": {"hops_in_a_repeat": 22, "repeat_A": {"[001]": 3.85, "[1-20]": 0.0}, "highest_hop": 4, "migration_barrier_eV": {"r²SCAN": 1.44, "PBEsol": 1.41, "RPBE": 1.33}}, "lowest_route_along_[1-20]": {"hops_in_a_repeat": 11, "repeat_A": {"[001]": 1.92, "[1-20]": 4.3}, "highest_hop": 7, "migration_barrier_eV": {"r²SCAN": 1.89, "PBEsol": 1.79, "RPBE": 1.69}}}, {"defect": "Ru as an interstitial, or on a site beside an interstitial Ir atom", "searched": {"PET-MAD": {"starts": 154, "forms": 27, "paths": 270}, "r²SCAN": {"forms": 15, "paths": 6, "further_tops_looked_at": 3}}, "forms": [{"form": "A", "Ru": {"height_A": 2.15, "neighbours_A": {"Ir": [2.36, 2.58, 2.59, 2.59, 2.59, 2.66, 2.66, 2.79, 2.92, 2.93, 3.01, 3.01]}, "next_atom_beyond_those_A": 3.69, "Voronoi_volume_A3": 13.9, "from_the_nearest_Ir_site_A": 0.3, "Bader_charge_e": 0.38}, "Ir_atom_farthest_off_a_site": {"height_A": 0.13, "neighbours_A": {"Ru": [2.36], "Ir": [2.43, 2.52, 2.52, 2.56, 2.56, 2.62, 2.75, 2.75]}, "next_atom_beyond_those_A": 3.06, "Voronoi_volume_A3": 13.1, "from_the_nearest_Ir_site_A": 2.05}, "Ru_to_that_A": 2.36, "host_atoms_well_off_their_sites": 1, "over_the_lowest_form_eV": {"r²SCAN": 0.0}}, {"form": "B", "Ru": {"height_A": 2.1, "neighbours_A": {"Ir": [2.35, 2.58, 2.61, 2.61, 2.61, 2.64, 2.64, 2.77, 2.94, 2.95, 3.07, 3.07]}, "next_atom_beyond_those_A": 3.72, "Voronoi_volume_A3": 14.0, "from_the_nearest_Ir_site_A": 0.27, "Bader_charge_e": 0.38}, "Ir_atom_farthest_off_a_site": {"height_A": 0.01, "neighbours_A": {"Ru": [2.35], "Ir": [2.41, 2.53, 2.53, 2.54, 2.54, 2.62, 2.73, 2.74]}, "next_atom_beyond_those_A": 3.22, "Voronoi_volume_A3": 13.1, "from_the_nearest_Ir_site_A": 2.1}, "Ru_to_that_A": 2.35, "host_atoms_well_off_their_sites": 1, "over_the_lowest_form_eV": {"r²SCAN": 0.02}}, {"form": "C", "Ru": {"height_A": 2.85, "neighbours_A": {"Ir": [2.59, 2.62, 2.64, 2.7, 2.7, 2.7, 2.71, 2.73, 2.73, 2.75, 2.76, 2.85]}, "next_atom_beyond_those_A": 3.8, "Voronoi_volume_A3": 14.0, "from_the_nearest_Ir_site_A": 0.07, "Bader_charge_e": 0.4}, "Ir_atom_farthest_off_a_site": {"height_A": 0.1, "neighbours_A": {"Ir": [2.39, 2.42, 2.52, 2.53, 2.55, 2.55, 2.62, 2.75, 2.76]}, "next_atom_beyond_those_A": 3.09, "Voronoi_volume_A3": 13.2, "from_the_nearest_Ir_site_A": 2.08}, "Ru_to_that_A": 4.4, "host_atoms_well_off_their_sites": 1, "over_the_lowest_form_eV": {"r²SCAN": 0.04}}, {"form": "D", "Ru": {"height_A": 0.09, "neighbours_A": {"Ir": [2.36, 2.39, 2.51, 2.51, 2.53, 2.53, 2.58, 2.73, 2.74]}, "next_atom_beyond_those_A": 3.09, "Voronoi_volume_A3": 12.8, "from_the_nearest_Ir_site_A": 2.1, "Bader_charge_e": 0.28}, "over_the_lowest_form_eV": {"r²SCAN": 0.06}}, {"form": "E", "Ru": {"height_A": 1.24, "neighbours_A": {"Ir": [2.44, 2.51, 2.53, 2.56, 2.62, 2.69, 2.75, 2.75, 2.83, 2.99, 3.14]}, "next_atom_beyond_those_A": 3.63, "Voronoi_volume_A3": 14.4, "from_the_nearest_Ir_site_A": 0.21, "Bader_charge_e": 0.37}, "Ir_atom_farthest_off_a_site": {"height_A": 0.09, "neighbours_A": {"Ir": [2.39, 2.41, 2.53, 2.54, 2.55, 2.61, 2.75, 2.76], "Ru": [2.51]}, "next_atom_beyond_those_A": 3.08, "Voronoi_volume_A3": 13.1, "from_the_nearest_Ir_site_A": 2.09}, "Ru_to_that_A": 2.51, "host_atoms_well_off_their_sites": 1, "over_the_lowest_form_eV": {"r²SCAN": 0.13}}, {"form": "F", "Ru": {"height_A": 0.06, "neighbours_A": {"Ir": [2.73, 2.75, 2.77, 2.78, 2.81, 2.82, 2.89, 2.95, 2.96, 2.96, 2.97, 2.97, 3.04]}, "next_atom_beyond_those_A": 3.76, "Voronoi_volume_A3": 16.9, "from_the_nearest_Ir_site_A": 0.09, "Bader_charge_e": 0.35}, "Ir_atom_farthest_off_a_site": {"height_A": 0.09, "neighbours_A": {"Ir": [2.39, 2.42, 2.52, 2.52, 2.54, 2.55, 2.61, 2.75], "Ru": [2.73]}, "next_atom_beyond_those_A": 3.09, "Voronoi_volume_A3": 13.1, "from_the_nearest_Ir_site_A": 2.09}, "Ru_to_that_A": 2.73, "host_atoms_well_off_their_sites": 1, "over_the_lowest_form_eV": {"r²SCAN": 0.24}}], "lowest_form_over_the_lowest_state_of_Ru_here_eV": {"r²SCAN": 1.96, "PBEsol": 1.95, "RPBE": 1.75}, "main_hops": [{"hop": 1, "between_forms": ["D", "E"], "atoms_that_move_A": [["Ir", 2.17], ["Ru", 2.17]], "Ru_at_the_top": {"height_A": 0.55, "neighbours_A": {"Ir": [2.39, 2.43, 2.49, 2.51, 2.6, 2.71, 2.73, 2.8]}, "next_atom_beyond_those_A": 3.13, "Voronoi_volume_A3": 14.5, "Bader_charge_e": 0.36, "moment_muB": 0.61}, "top_over_its_two_ends_eV": {"r²SCAN": [1.29, 1.22]}, "top_over_the_lowest_form_eV": {"r²SCAN": 1.35}}, {"hop": 2, "between_forms": ["D", "F"], "atoms_that_move_A": [["Ir", 2.59], ["Ru", 2.46]], "Ru_at_the_top": {"height_A": 0.04, "neighbours_A": {"Ir": [2.27, 2.46, 2.46, 2.56, 2.56, 2.77, 2.79, 2.93, 2.94]}, "next_atom_beyond_those_A": 3.33, "Voronoi_volume_A3": 14.7, "Bader_charge_e": 0.37}, "top_over_its_two_ends_eV": {"r²SCAN": [1.44, 1.25]}, "top_over_the_lowest_form_eV": {"r²SCAN": 1.49}}], "lowest_route_along_[001]": {"hops_in_a_repeat": 3, "repeat_A": {"[001]": 3.84, "[1-20]": 0.0}, "highest_hop": 1, "migration_barrier_eV": {"r²SCAN": 1.35, "PBEsol": 1.41, "RPBE": 1.27}}, "lowest_route_along_[1-20]": {"hops_in_a_repeat": 3, "repeat_A": {"[001]": 1.92, "[1-20]": 4.3}, "highest_hop": 2, "migration_barrier_eV": {"r²SCAN": 1.49, "PBEsol": 1.63, "RPBE": 1.39}}}], "result": {"in the perfect crystal": {"carried_in_r²SCAN_by": "Ru in place of Ir, with one Ir vacancy", "activation_energy_eV": {"r²SCAN": 4.42, "PBEsol": 4.9, "RPBE": 4.26}}, "along [001]": {"carried_in_r²SCAN_by": "Ru in place of Ir, with one Ir vacancy", "activation_energy_eV": {"r²SCAN": 2.81, "PBEsol": 3.03, "RPBE": 2.63}}, "along [1-20]": {"carried_in_r²SCAN_by": "Ru in place of Ir, with one Ir vacancy", "activation_energy_eV": {"r²SCAN": 3.26, "PBEsol": 3.41, "RPBE": 3.0}}, "segregation_energy_eV_negative_if_bound": {"r²SCAN": -0.02, "PBEsol": -0.02, "RPBE": -0.02}, "easiest_top_over_the_lowest_state_in_the_perfect_crystal_eV": {"r²SCAN": 2.79, "PBEsol": 3.01, "RPBE": 2.62}, "easiest_direction_less_the_perfect_crystal_eV": {"r²SCAN": -1.61, "PBEsol": -1.87, "RPBE": -1.62}, "agreement": "The methods agree on the sign. In r²SCAN, PBEsol and RPBE the activation energy is lower along the boundary. They span 0.26 eV, or 14% of the largest.", "with_the_segregation_energy_counted": {"about": "That difference plus the segregation energy is the change in the activation energy of the flux of Ru, while it's dilute and in equilibrium with the perfect crystal. A strongly bound one soon fills its sites, and then gains less.", "easiest_direction_less_the_perfect_crystal_eV": {"r²SCAN": -1.63, "PBEsol": -1.89, "RPBE": -1.64}, "agreement": "The methods agree on the sign. In r²SCAN, PBEsol and RPBE that flux has a lower activation energy along the boundary. They span 0.26 eV, or 14% of the largest."}, "log10_rates": {"about": "The common logarithm of (kT/h) exp(−E/kT), per second, with that activation energy as E. The prefactor is assumed, and entropies and correlation are left out, so it may be off by a few powers of ten.", "at_100_C": {"easiest direction": {"r²SCAN": -25.1, "PBEsol": -28.0, "RPBE": -22.6, "spread": 5.4}, "perfect crystal": {"r²SCAN": -46.8, "PBEsol": -53.3, "RPBE": -44.6, "spread": 8.7}}, "at_400_C": {"easiest direction": {"r²SCAN": -7.9, "PBEsol": -9.5, "RPBE": -6.5, "spread": 3.0}, "perfect crystal": {"r²SCAN": -19.9, "PBEsol": -23.5, "RPBE": -18.7, "spread": 4.8}}}}, "structures": {"of": "Ru in place of Ir, with one Ir vacancy, at the boundary, relaxed in r²SCAN", "cell_A": [[9.6125, 4.2988, 0.0], [0.0, 8.5976, 0.0], [0.0, 0.0, 26.6006]], "boundary_at_z_A": 13.3, "symbols": "Ir Ir Ir Ir Ir Ir Ir Ir Ir Ir Ir Ir Ir Ir Ir Ir Ir Ir Ir Ir Ir Ir Ir Ir Ir Ir Ir Ir Ir Ir Ir Ir Ir Ir Ir Ir Ir Ir Ir Ir Ir Ir Ir Ir Ir Ir Ir Ir Ir Ir Ir Ir Ir Ir Ir Ir Ir Ir Ir Ir Ir Ir Ir Ir Ir Ir Ir Ir Ir Ir Ir Ir Ir Ir Ir Ir Ir Ir Ir Ir Ir Ir Ir Ir Ir Ir Ir Ir Ir Ir Ir Ir Ir Ir Ir Ir Ir Ir Ir Ir Ir Ir Ir Ir Ir Ir Ir Ir Ir Ir Ir Ir Ir Ir Ir Ir Ir Ir Ir Ir Ir Ir Ir Ir Ir Ir Ir Ir Ir Ir Ir Ir Ir Ir Ir Ir Ir Ir Ir Ir Ir Ir Ir Ir Ir Ir Ir Ir Ru", "lowest_form_A": [[3.84, 0.48, 1.17], [3.84, 3.02, 1.84], [3.84, 3.0, 24.7], [3.84, 0.45, 25.37], [1.92, 2.21, 26.58], [5.77, 4.78, 1.17], [5.77, 7.32, 1.84], [5.77, 7.3, 24.7], [5.77, 4.75, 25.37], [3.84, 6.51, 26.58], [7.69, 9.08, 1.17], [7.69, 11.62, 1.84], [7.69, 11.59, 24.7], [7.69, 9.05, 25.37], [5.77, 10.81, 26.58], [9.61, 4.78, 1.17], [9.61, 7.32, 1.84], [9.61, 7.3, 24.7], [9.61, 4.75, 25.37], [7.69, 6.51, 26.58], [11.54, 9.08, 1.17], [11.54, 11.62, 1.84], [11.54, 11.59, 24.7], [11.54, 9.05, 25.37], [9.61, 10.81, 26.58], [1.92, 1.3, 2.75], [1.92, 3.86, 3.65], [3.84, 2.15, 4.46], [1.92, 0.43, 5.34], [1.92, 3.01, 6.24], [3.84, 1.3, 7.02], [3.85, 3.88, 7.93], [1.92, 2.16, 8.8], [3.84, 0.46, 9.61], [3.85, 3.01, 10.52], [1.92, 1.29, 11.42], [1.92, 3.83, 12.08], [3.82, 2.07, 13.26], [1.91, 3.85, 14.48], [1.93, 1.3, 15.16], [3.85, 3.03, 16.06], [3.83, 0.47, 16.95], [3.86, 3.88, 18.6], [3.84, 1.29, 19.52], [1.93, 2.99, 20.29], [1.93, 0.41, 21.21], [3.85, 2.14, 22.08], [1.92, 3.84, 22.9], [1.92, 1.28, 23.79], [3.84, 5.6, 2.76], [3.84, 8.15, 3.65], [5.77, 6.45, 4.46], [3.84, 4.73, 5.34], [3.84, 7.31, 6.24], [5.77, 5.6, 7.03], [5.77, 8.18, 7.93], [3.85, 6.45, 8.81], [5.77, 4.74, 9.65], [5.77, 7.32, 10.51], [3.84, 5.59, 11.43], [3.84, 8.14, 12.08], [5.77, 6.4, 13.33], [3.84, 8.14, 14.49], [3.86, 5.59, 15.17], [5.77, 7.29, 16.05], [3.87, 6.43, 17.74], [5.77, 8.15, 18.6], [5.77, 5.59, 19.47], [3.84, 7.28, 20.3], [3.85, 4.71, 21.2], [5.77, 6.43, 22.07], [3.84, 8.13, 22.89], [3.84, 5.58, 23.78], [5.77, 9.9, 2.75], [5.77, 12.45, 3.65], [7.69, 10.75, 4.46], [5.77, 9.02, 5.34], [5.77, 11.61, 6.24], [7.69, 9.9, 7.02], [7.69, 12.48, 7.93], [5.77, 10.76, 8.81], [7.69, 9.06, 9.61], [7.68, 11.61, 10.52], [5.77, 9.9, 11.42], [5.77, 12.43, 12.15], [7.71, 10.67, 13.26], [5.77, 12.53, 14.59], [5.77, 9.93, 15.16], [7.67, 11.63, 16.06], [7.7, 9.06, 16.95], [5.76, 10.77, 17.74], [7.67, 12.48, 18.6], [7.68, 9.89, 19.52], [5.77, 11.61, 20.27], [5.77, 9.01, 21.21], [7.69, 10.73, 22.08], [5.77, 12.44, 22.88], [5.77, 9.88, 23.78], [7.69, 5.6, 2.76], [7.69, 8.15, 3.65], [9.61, 6.45, 4.46], [7.69, 4.73, 5.34], [7.69, 7.31, 6.24], [9.61, 5.6, 7.02], [9.61, 8.18, 7.93], [7.69, 6.45, 8.81], [9.61, 4.76, 9.61], [9.61, 7.31, 10.5], [7.69, 5.59, 11.43], [7.69, 8.13, 12.08], [9.6, 6.4, 13.28], [7.7, 8.14, 14.49], [7.68, 5.59, 15.17], [9.62, 7.31, 16.07], [9.59, 4.76, 16.96], [7.67, 6.43, 17.74], [9.62, 8.16, 18.62], [9.63, 5.58, 19.52], [7.69, 7.28, 20.3], [7.69, 4.71, 21.2], [9.62, 6.44, 22.07], [7.69, 8.13, 22.89], [7.69, 5.58, 23.79], [9.61, 9.9, 2.75], [9.61, 12.45, 3.65], [11.53, 10.75, 4.46], [9.61, 9.03, 5.34], [9.61, 11.61, 6.24], [11.53, 9.9, 7.02], [11.54, 12.48, 7.93], [9.61, 10.76, 8.8], [11.54, 9.06, 9.61], [11.54, 11.61, 10.5], [9.62, 9.89, 11.42], [9.62, 12.43, 12.08], [11.54, 10.7, 13.29], [9.62, 12.45, 14.49], [9.61, 9.9, 15.15], [11.54, 11.61, 16.05], [11.56, 9.04, 16.96], [9.61, 10.75, 17.75], [11.54, 12.48, 18.62], [11.53, 9.87, 19.52], [9.61, 11.59, 20.3], [9.61, 9.01, 21.21], [11.53, 10.73, 22.07], [9.61, 12.44, 22.89], [9.61, 9.88, 23.79], [1.92, 2.15, 17.75]], "top_of_the_easiest_route_A": [[3.84, 0.48, 1.17], [3.84, 3.02, 1.84], [3.84, 3.0, 24.7], [3.84, 0.45, 25.37], [1.92, 2.21, 26.58], [5.77, 4.78, 1.17], [5.77, 7.32, 1.84], [5.77, 7.3, 24.7], [5.77, 4.75, 25.37], [3.84, 6.51, 26.58], [7.69, 9.08, 1.17], [7.69, 11.62, 1.84], [7.69, 11.59, 24.7], [7.69, 9.05, 25.37], [5.77, 10.81, 26.58], [9.61, 4.78, 1.17], [9.61, 7.32, 1.84], [9.61, 7.3, 24.7], [9.61, 4.75, 25.37], [7.69, 6.51, 26.58], [11.54, 9.08, 1.17], [11.54, 11.62, 1.84], [11.54, 11.59, 24.7], [11.54, 9.05, 25.37], [9.61, 10.81, 26.58], [1.92, 1.3, 2.75], [1.91, 3.85, 3.66], [3.83, 2.15, 4.47], [1.91, 0.43, 5.34], [1.9, 3.01, 6.24], [3.82, 1.3, 7.06], [3.82, 3.87, 7.93], [1.89, 2.14, 8.81], [3.8, 0.45, 9.65], [3.78, 2.99, 10.54], [3.11, 0.2, 12.14], [1.87, 3.82, 12.06], [3.87, 2.35, 13.35], [1.94, 3.84, 14.47], [3.87, 3.02, 16.01], [3.88, 0.44, 16.85], [1.96, 2.15, 17.7], [3.87, 3.88, 18.61], [3.86, 1.29, 19.49], [1.94, 3.0, 20.29], [1.94, 0.42, 21.19], [3.86, 2.14, 22.07], [1.93, 3.84, 22.89], [1.93, 1.28, 23.78], [3.84, 5.59, 2.76], [3.84, 8.15, 3.65], [5.76, 6.45, 4.46], [3.83, 4.73, 5.34], [3.83, 7.31, 6.25], [5.75, 5.6, 7.02], [5.74, 8.18, 7.94], [3.83, 6.45, 8.82], [5.74, 4.75, 9.61], [5.71, 7.3, 10.57], [3.84, 5.6, 11.38], [5.81, 6.36, 13.28], [3.91, 8.12, 14.36], [3.88, 5.61, 15.11], [5.81, 7.31, 16.01], [5.8, 4.76, 16.94], [3.87, 6.46, 17.72], [5.79, 8.18, 18.6], [5.78, 5.59, 19.52], [3.87, 7.3, 20.29], [3.86, 4.72, 21.21], [5.78, 6.44, 22.08], [3.86, 8.14, 22.88], [3.85, 5.58, 23.78], [5.76, 9.89, 2.76], [5.76, 12.45, 3.65], [7.68, 10.75, 4.46], [5.75, 9.03, 5.34], [5.75, 11.6, 6.26], [7.67, 9.89, 7.02], [7.67, 12.47, 7.92], [5.75, 10.74, 8.81], [7.66, 9.05, 9.61], [7.66, 11.61, 10.52], [5.69, 9.88, 11.43], [5.74, 12.47, 12.06], [7.71, 10.72, 13.25], [5.84, 12.45, 14.48], [5.82, 9.89, 15.1], [7.73, 11.63, 16.05], [7.72, 9.07, 16.93], [5.79, 10.75, 17.73], [7.71, 12.48, 18.62], [7.71, 9.89, 19.51], [5.79, 11.6, 20.29], [5.78, 9.02, 21.2], [7.7, 10.74, 22.08], [5.78, 12.43, 22.89], [5.77, 9.88, 23.78], [7.68, 5.6, 2.76], [7.68, 8.16, 3.65], [9.6, 6.45, 4.46], [7.68, 4.73, 5.33], [7.67, 7.31, 6.25], [9.58, 5.61, 7.04], [9.59, 8.17, 7.93], [7.65, 6.45, 8.81], [9.59, 4.76, 9.61], [9.62, 7.28, 10.53], [7.7, 5.6, 11.41], [7.64, 8.14, 12.06], [9.58, 6.45, 13.27], [7.74, 8.15, 14.46], [7.73, 5.6, 15.15], [9.65, 7.32, 16.04], [9.65, 4.76, 16.93], [7.72, 6.46, 17.75], [9.64, 8.18, 18.61], [9.63, 5.6, 19.51], [7.71, 7.3, 20.3], [7.7, 4.72, 21.2], [9.62, 6.44, 22.08], [7.7, 8.14, 22.89], [7.7, 5.58, 23.79], [9.61, 9.9, 2.75], [9.6, 12.46, 3.65], [11.53, 10.75, 4.46], [9.59, 9.03, 5.33], [9.6, 11.61, 6.24], [11.52, 9.9, 7.02], [11.51, 12.48, 7.94], [9.58, 10.75, 8.79], [11.51, 9.04, 9.62], [11.51, 11.59, 10.48], [9.58, 9.89, 11.39], [9.62, 12.44, 12.04], [11.56, 10.78, 13.19], [9.64, 12.49, 14.45], [9.65, 9.92, 15.1], [11.58, 11.64, 16.0], [11.56, 9.06, 16.92], [9.66, 10.76, 17.73], [11.56, 12.48, 18.6], [11.56, 9.89, 19.52], [9.64, 11.6, 20.29], [9.63, 9.02, 21.2], [11.55, 10.74, 22.08], [9.62, 12.44, 22.89], [9.62, 9.88, 23.78], [1.95, 1.3, 15.07]]}, "notes_on_the_results": {"doubts": ["For Ru in place of Ir, with one Ir vacancy, in the perfect crystal: the final single point at its highest point in any direction is magnetic, which lowers it by 0.11 eV in r²SCAN, and it wasn't relaxed in that state."]}, "run_times": ["search for forms and paths on the learned potential PET-MAD, 23 runs (107 to 151 atoms): 2 to 4,686 s each on 8 vCPUs (AMD EPYC, Intel Xeon).", "search for forms and paths on the learned potential PET-MAD, 2 runs (149 to 151 atoms): 1,980 to 4,193 s each on 16 vCPUs (AMD EPYC, Intel Xeon).", "force constants on the learned potential PET-MAD, from which DFT's optimiser starts, 32 runs (149 to 151 atoms): 40 to 243 s each on 8 vCPUs (AMD EPYC, Intel Xeon).", "r²SCAN relaxations of forms, paths and saddles in the DFT code, 34 runs (149 to 151 atoms): 16 to 148 s each on one H100.", "r²SCAN single point, with a search for lower electronic states, in the DFT code, 31 runs (107 to 151 atoms): 45 to 100 s each on one H100.", "PBEsol stresses of the perfect crystal, for its lattice, in the DFT code (1 atoms): 5 s on 16 vCPUs (AMD EPYC).", "PBEsol single point, with a search for lower electronic states, in the DFT code, 12 runs (149 to 151 atoms): 27 to 43 s each on one H100.", "RPBE stresses of the perfect crystal, for its lattice, in the DFT code (1 atoms): 5 s on 16 vCPUs (AMD EPYC).", "RPBE single point, with a search for lower electronic states, in the DFT code, 12 runs (149 to 151 atoms): 26 to 65 s each on one H100.", "r²SCAN single point, with a search for lower electronic states, in the DFT code, 2 runs (108 to 150 atoms): 49 to 64 s each on one H200.", "PBEsol single point, with a search for lower electronic states, in the DFT code (150 atoms): 604 s on 16 vCPUs (AMD EPYC).", "RPBE single point, with a search for lower electronic states, in the DFT code (150 atoms): 713 s on 16 vCPUs (Intel Xeon 6975P-C).", "r²SCAN relaxations of forms, paths and saddles in the DFT code, 7 runs (107 to 108 atoms): 342 to 1,075 s each on 8 vCPUs (AMD EPYC 9755, Intel Xeon).", "r²SCAN single point, with a search for lower electronic states, in the DFT code (108 atoms): 365 s on 16 vCPUs (AMD EPYC).", "PBEsol single point, with a search for lower electronic states, in the DFT code, 5 runs (107 to 108 atoms): 206 to 505 s each on 8 vCPUs (AMD EPYC, AMD EPYC 9755).", "RPBE single point, with a search for lower electronic states, in the DFT code, 5 runs (107 to 108 atoms): 249 to 1,251 s each on 8 vCPUs (AMD EPYC, AMD EPYC 9755)."]}